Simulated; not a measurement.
{"formula": "LaPtGaSi", "space_group": "Cmcm", "property": "orbital make-up of the electronic states", "method": {"name": "r²SCAN, with Löwdin's projections of the states", "program": "our DFT code", "known_error": "In our tests on 61 crystals, our DFT code and VASP agreed within 0.05 eV on a centre and 1 point on a share nine times in ten, but another choice of orbitals often changes a share by 10 to 60% of itself, and typically moves a centre by 0.1 eV, or by 0.3 for an early metal's d and 0.7 for a metal's p."}, "notes": ["Our DFT code projects the states on free atoms' orbitals, made orthogonal by Löwdin's method, and our own script averages over energy, so counts and shares are approximate.", "A shell's centre is the mean energy of the middle 80% of its filled states, over all its element's atoms, and its marks are the means around their 10% and 90% points. Its count includes its share of the bonds, so a formally empty shell has one too.", "Energies are from the Fermi level, and states are counted down to −12 eV, or −17 for La 5d, Ga 4s, Ga 4p and Si 3p. A shell may have gaps between its marks, so its centre is a mean and needn't be a level. Weight in a distant band can pull a mark far out, and the centre too.", "Densities of states are of both spins, and are converged to about 5%, except beside narrow peaks and in dips. Those at the Fermi level are averaged over about 0.1 eV, so beside a steep edge they take in its tail.", "The rest of the states lies in shells that aren't named, such as most elements' outer s, or in no orbital, as between the atoms. Most metals' empty p shells aren't projected on, so their neighbours' counts and shares take in part of that weight.", "The d shell of La is wide enough to take in part of the neighbours' states, so its weight in the filled states and at the Fermi level can be too high.", "The f shell of La is empty in the free atom, so its count is mixed in from other states, and its weight in the filled states and at the Fermi level depends much on the projection.", "These states are calculated without spin–orbit coupling, which would split Pt 5d."], "values": {"filled_shells": {"La 5d": {"electrons_per_atom": 2.1, "centre_eV": -2.44, "lower_mark_eV": -7.4, "upper_mark_eV": -0.3}, "La 4f": {"electrons_per_atom": 0.2, "centre_eV": -1.92, "lower_mark_eV": -5.7, "upper_mark_eV": -0.2}, "Pt 5d": {"electrons_per_atom": 8.9, "centre_eV": -4.32, "lower_mark_eV": -6.2, "upper_mark_eV": -2.5}, "Ga 4s": {"electrons_per_atom": 1.1, "centre_eV": -6.46, "lower_mark_eV": -8.1, "upper_mark_eV": -2.7}, "Ga 4p": {"electrons_per_atom": 2.2, "centre_eV": -2.21, "lower_mark_eV": -6.3, "upper_mark_eV": -0.4}, "Si 3p": {"electrons_per_atom": 2.7, "centre_eV": -3.89, "lower_mark_eV": -7.6, "upper_mark_eV": -0.7}}, "states_at_the_fermi_level_per_eV_per_atom": 0.41, "mean_states_per_eV_per_atom_in_ranges_from_the_fermi_level": {"−1.5 to 0 eV": 0.61, "−0.3 to 0 eV": 0.45, "0 to 0.3 eV": 0.38, "0 to 1.5 eV": 0.33}, "shares_at_the_fermi_level_percent": {"La 5d": 36, "Ga 4p": 24, "Si 3p": 14, "Pt 5d": 10, "La 4f": 5, "Ga 4s": 2, "the rest": 8}, "states_at_the_fermi_level_per_eV_per_atom_of_its_element": {"La 5d": 0.59, "La 4f": 0.08, "Pt 5d": 0.17, "Ga 4s": 0.029, "Ga 4p": 0.4, "Si 3p": 0.24}}, "structure": {"cell": {"a": 4.373, "b": 17.352, "c": 4.332}, "sites": [["La", "4c", 0, 0.1115, 0.25], ["Pt", "4c", 0, 0.3154, 0.25], ["Ga", "4c", 0, 0.462, 0.25], ["Si", "4c", 0, 0.7503, 0.25]], "relaxed_in": "r²SCAN", "starting_structure": "a guess, made by putting other elements into another crystal's structure, and relaxing or resizing it with learned potentials"}, "ground_state": {"method": "r²SCAN", "program": "our DFT code", "energy_above_hull_meV_per_atom": 0, "magnetic_order": "none"}, "notes_on_the_results": {"notes": ["Within 1.5 eV of the Fermi level the density of states, per eV and atom and averaged over about 0.1 eV, is highest (0.82) at −1.30 eV. It stays above half of that from −2.03 to −0.03 eV, which reaches beyond those 1.5 eV. Within 1.5 eV of the Fermi level it is lowest (0.25) at +1.40 eV."]}, "run_times": {"this_property": ["Our DFT code, r²SCAN single point with density of states (8 atoms, 648 k-points, 3,840-point k-mesh for the density of states): 36 s on 16 vCPUs (AMD EPYC)."]}}